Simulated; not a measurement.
{"series": "Clusters of 5 atoms on Cu(100)", "what_changes": "the metal", "about": "These values are gathered from the members' own records, and the series may have further members that aren't given here. A pair of members is compared in the methods that have both. The methods disagree on it if two put it in opposite orders, each by more than any stated margin, and it's otherwise too close to tell if one is within that margin. Signs are counted likewise. A percentage is null where the mean size is within the margin. Agreement between methods doesn't show that they're right.", "quantities": [{"quantity": "heaped less flat, for the whole cluster (positive if flat is lower), in eV", "methods_and_checks": ["Slab DFT in our DFT code, on the lowest flat and heaped clusters that a search with learned potentials and DFT found. Each semilocal method relaxed those, and any hybrid's or VASP's values are single points. A positive binding is a gain. One that breaks or much stretches a bond of the slab counts as reacted, and is used only where no other was found, or where most clusters react. A cluster is heaped if an atom sits on top of others, or stands over 1.2 Å above one and clearly further from the slab, so an upright one counts. Any other is called flat, and can be tilted, puckered or even three-dimensional. Either may be a saddle. This method missed our own marks against measurements. In r²SCAN+rVV10, dimers' binding on metals had a median error of 47% (0.09 eV; always guessing the measured median gives 34%), too strong in 6 of 14, with the right sign in 10 of 11 changes over 0.1 eV. Lone atoms' binding, nearly all on metals, had a median error of 26% (0.53 eV; always guessing the measured median gives 15%), too strong in 21 of 26, with the right sign in 48 of 62 changes over 0.1 eV. Whether the flat cluster of six is the lower gave the observed wetting in 50 of 59 pairs, and wrongly said 'wets' in 9 and 'does not wet' in 0, while guessing that metals alone are wetted gets 50. No nitride, silica or passivated face was among these. The search can miss a form's lowest cluster, and the slab, its mesh or a sheet's cell can be too small. A search of twice the effort from another seed, on 25 random pairs whose surface mostly stays intact, ended over 0.1 eV lower for 8 of 129 structures and as much higher for 1 (by at most 1.2 eV, or 11% of that one's binding against free atoms). It found 6 forms that the first hadn't, and missed 3. With a denser mesh (and a metal one layer thicker) or a wider sheet, the binding per atom of 12 clusters of four against free atoms moved by at most 0.09 eV (2%). Heaped less flat moved by at most 0.11 eV (10% of its mean size), but for one case whose new search missed the lowest heap, by 2.0 eV."], "members": [{"member": "Ag", "note": "Its own record lists doubts.", "r²SCAN+rVV10": 0.71, "RPBE": 0.47, "PBEsol": 0.64}, {"member": "Al", "note": "Its own record lists doubts.", "r²SCAN+rVV10": 0.27, "RPBE": 0.07, "PBEsol": 0.31}, {"member": "Au", "note": "Its own record lists doubts.", "r²SCAN+rVV10": 1.04, "RPBE": 0.74, "PBEsol": 0.99}, {"member": "Co", "r²SCAN+rVV10": 0.25, "RPBE": -0.32}, {"member": "Cu", "note": "Its own record lists doubts.", "r²SCAN+rVV10": 0.59, "RPBE": 0.4, "PBEsol": 0.54}, {"member": "Fe", "r²SCAN+rVV10": -0.14, "RPBE": -0.43}, {"member": "Ir", "note": "Its own record lists doubts.", "r²SCAN+rVV10": 0.76, "RPBE": 0.42, "PBEsol": 0.58}, {"member": "Mn", "r²SCAN+rVV10": 0.84, "RPBE": 0.52, "PBEsol": 0.66}, {"member": "Mo", "note": "A reacted structure lies 0.9 eV lower in r²SCAN+rVV10. Its own record lists doubts.", "r²SCAN+rVV10": -0.04, "RPBE": -0.49, "PBEsol": -0.26}, {"member": "Nb", "note": "Its own record lists doubts.", "r²SCAN+rVV10": 0.21, "RPBE": -0.14, "PBEsol": 0.2}, {"member": "Ni", "note": "Its own record lists doubts.", "r²SCAN+rVV10": 0.03, "RPBE": 0.0}, {"member": "Pd", "note": "Its own record lists doubts.", "r²SCAN+rVV10": 0.97, "RPBE": 0.66, "PBEsol": 0.83}, {"member": "Pt", "note": "Its own record lists doubts.", "r²SCAN+rVV10": 1.59, "RPBE": 1.21, "PBEsol": 1.43}, {"member": "Re", "r²SCAN+rVV10": -0.71, "RPBE": -1.15, "PBEsol": -1.05}, {"member": "Rh", "note": "Its own record lists doubts.", "r²SCAN+rVV10": 0.54, "RPBE": 0.3, "PBEsol": 0.56}, {"member": "Ru", "note": "Its own record lists doubts.", "r²SCAN+rVV10": 0.33, "RPBE": -0.11, "PBEsol": -0.03}, {"member": "Ta", "r²SCAN+rVV10": -0.34, "RPBE": -0.71, "PBEsol": -0.35}, {"member": "Ti", "r²SCAN+rVV10": 0.4, "RPBE": -0.03, "PBEsol": 0.19}, {"member": "W", "note": "A reacted structure lies 0.6 eV lower in r²SCAN+rVV10. Its own record lists doubts.", "r²SCAN+rVV10": -0.94, "RPBE": -1.17, "PBEsol": -0.92}, {"member": "Zn", "note": "Its own record lists doubts.", "r²SCAN+rVV10": 0.69, "RPBE": 0.49, "PBEsol": 0.63}], "agreement": {"margin": 0.05, "RPBE against r²SCAN+rVV10": {"on_each_member's_sign": {"agree": 14, "disagree": 3, "too_close_to_tell": 3}, "on_each_pair's_order": {"agree": 172, "disagree": 7, "too_close_to_tell": 11}, "mean_difference": -0.316, "mean_absolute_difference_as_percent_of_the_mean_size": 55.5, "mean_absolute_difference_in_changes_between_members_as_percent_of_their_mean_size": 20.0}, "PBEsol against r²SCAN+rVV10": {"on_each_member's_sign": {"agree": 15, "disagree": 0, "too_close_to_tell": 2}, "on_each_pair's_order": {"agree": 123, "disagree": 4, "too_close_to_tell": 9}, "mean_difference": -0.115, "mean_absolute_difference_as_percent_of_the_mean_size": 19.3, "mean_absolute_difference_in_changes_between_members_as_percent_of_their_mean_size": 19.4}}}, {"quantity": "binding per atom, against lone adatoms, in eV", "methods_and_checks": ["Slab DFT in our DFT code, on the lowest flat and heaped clusters that a search with learned potentials and DFT found. Each semilocal method relaxed those, and any hybrid's or VASP's values are single points. A positive binding is a gain. One that breaks or much stretches a bond of the slab counts as reacted, and is used only where no other was found, or where most clusters react. A cluster is heaped if an atom sits on top of others, or stands over 1.2 Å above one and clearly further from the slab, so an upright one counts. Any other is called flat, and can be tilted, puckered or even three-dimensional. Either may be a saddle. This method missed our own marks against measurements. In r²SCAN+rVV10, dimers' binding on metals had a median error of 47% (0.09 eV; always guessing the measured median gives 34%), too strong in 6 of 14, with the right sign in 10 of 11 changes over 0.1 eV. Lone atoms' binding, nearly all on metals, had a median error of 26% (0.53 eV; always guessing the measured median gives 15%), too strong in 21 of 26, with the right sign in 48 of 62 changes over 0.1 eV. Whether the flat cluster of six is the lower gave the observed wetting in 50 of 59 pairs, and wrongly said 'wets' in 9 and 'does not wet' in 0, while guessing that metals alone are wetted gets 50. No nitride, silica or passivated face was among these. The search can miss a form's lowest cluster, and the slab, its mesh or a sheet's cell can be too small. A search of twice the effort from another seed, on 25 random pairs whose surface mostly stays intact, ended over 0.1 eV lower for 8 of 129 structures and as much higher for 1 (by at most 1.2 eV, or 11% of that one's binding against free atoms). It found 6 forms that the first hadn't, and missed 3. With a denser mesh (and a metal one layer thicker) or a wider sheet, the binding per atom of 12 clusters of four against free atoms moved by at most 0.09 eV (2%). Heaped less flat moved by at most 0.11 eV (10% of its mean size), but for one case whose new search missed the lowest heap, by 2.0 eV."], "members": [{"member": "Ag", "note": "Its own record lists doubts.", "r²SCAN+rVV10": 0.21, "RPBE": 0.12, "PBEsol": 0.21}, {"member": "Al", "note": "Its own record lists doubts.", "r²SCAN+rVV10": 0.22, "RPBE": 0.22, "PBEsol": 0.2}, {"member": "Au", "note": "Its own record lists doubts.", "r²SCAN+rVV10": 0.13, "RPBE": 0.05, "PBEsol": 0.16}, {"member": "Co", "r²SCAN+rVV10": 0.46, "RPBE": 0.73}, {"member": "Cu", "note": "Its own record lists doubts.", "r²SCAN+rVV10": 0.35, "RPBE": 0.27, "PBEsol": 0.35}, {"member": "Fe", "r²SCAN+rVV10": 0.65, "RPBE": 0.81}, {"member": "Ir", "note": "Its own record lists doubts.", "r²SCAN+rVV10": 1.06, "RPBE": 0.89, "PBEsol": 1.07}, {"member": "Mn", "r²SCAN+rVV10": 0.28, "RPBE": 0.37, "PBEsol": 0.46}, {"member": "Mo", "note": "A reacted structure lies 0.9 eV lower in r²SCAN+rVV10. Its own record lists doubts.", "r²SCAN+rVV10": 1.48, "RPBE": 1.79, "PBEsol": 2.15}, {"member": "Nb", "note": "Its own record lists doubts.", "r²SCAN+rVV10": 1.65, "RPBE": 1.8, "PBEsol": 1.89}, {"member": "Ni", "note": "Its own record lists doubts.", "r²SCAN+rVV10": 0.59, "RPBE": 0.44}, {"member": "Pd", "note": "Its own record lists doubts.", "r²SCAN+rVV10": 0.27, "RPBE": 0.16, "PBEsol": 0.29}, {"member": "Pt", "note": "Its own record lists doubts.", "r²SCAN+rVV10": 0.37, "RPBE": 0.26, "PBEsol": 0.41}, {"member": "Re", "r²SCAN+rVV10": 2.18, "RPBE": 2.34, "PBEsol": 2.65}, {"member": "Rh", "note": "Its own record lists doubts.", "r²SCAN+rVV10": 0.69, "RPBE": 0.55, "PBEsol": 0.69}, {"member": "Ru", "note": "Its own record lists doubts.", "r²SCAN+rVV10": 1.18, "RPBE": 1.24, "PBEsol": 1.45}, {"member": "Ta", "r²SCAN+rVV10": 1.89, "RPBE": 1.98, "PBEsol": 1.92}, {"member": "Ti", "r²SCAN+rVV10": 0.65, "RPBE": 0.81, "PBEsol": 0.81}, {"member": "W", "note": "A reacted structure lies 0.6 eV lower in r²SCAN+rVV10. Its own record lists doubts.", "r²SCAN+rVV10": 2.41, "RPBE": 2.48, "PBEsol": 2.68}, {"member": "Zn", "note": "Its own record lists doubts.", "r²SCAN+rVV10": 0.14, "RPBE": 0.07, "PBEsol": 0.12}], "agreement": {"margin": 0.04, "RPBE against r²SCAN+rVV10": {"on_each_member's_sign": {"agree": 20, "disagree": 0}, "on_each_pair's_order": {"agree": 175, "disagree": 5, "too_close_to_tell": 10}, "mean_difference": 0.026, "mean_absolute_difference_as_percent_of_the_mean_size": 14.9, "mean_absolute_difference_in_changes_between_members_as_percent_of_their_mean_size": 21.2}, "PBEsol against r²SCAN+rVV10": {"on_each_member's_sign": {"agree": 17, "disagree": 0}, "on_each_pair's_order": {"agree": 124, "disagree": 4, "too_close_to_tell": 8}, "mean_difference": 0.138, "mean_absolute_difference_as_percent_of_the_mean_size": 16.0, "mean_absolute_difference_in_changes_between_members_as_percent_of_their_mean_size": 23.2}}}, {"quantity": "energy per atom over the bulk metal, in eV", "methods_and_checks": ["Slab DFT in our DFT code, on the lowest flat and heaped clusters that a search with learned potentials and DFT found. Each semilocal method relaxed those, and any hybrid's or VASP's values are single points. A positive binding is a gain. One that breaks or much stretches a bond of the slab counts as reacted, and is used only where no other was found, or where most clusters react. A cluster is heaped if an atom sits on top of others, or stands over 1.2 Å above one and clearly further from the slab, so an upright one counts. Any other is called flat, and can be tilted, puckered or even three-dimensional. Either may be a saddle. This method missed our own marks against measurements. In r²SCAN+rVV10, dimers' binding on metals had a median error of 47% (0.09 eV; always guessing the measured median gives 34%), too strong in 6 of 14, with the right sign in 10 of 11 changes over 0.1 eV. Lone atoms' binding, nearly all on metals, had a median error of 26% (0.53 eV; always guessing the measured median gives 15%), too strong in 21 of 26, with the right sign in 48 of 62 changes over 0.1 eV. Whether the flat cluster of six is the lower gave the observed wetting in 50 of 59 pairs, and wrongly said 'wets' in 9 and 'does not wet' in 0, while guessing that metals alone are wetted gets 50. No nitride, silica or passivated face was among these. The search can miss a form's lowest cluster, and the slab, its mesh or a sheet's cell can be too small. A search of twice the effort from another seed, on 25 random pairs whose surface mostly stays intact, ended over 0.1 eV lower for 8 of 129 structures and as much higher for 1 (by at most 1.2 eV, or 11% of that one's binding against free atoms). It found 6 forms that the first hadn't, and missed 3. With a denser mesh (and a metal one layer thicker) or a wider sheet, the binding per atom of 12 clusters of four against free atoms moved by at most 0.09 eV (2%). Heaped less flat moved by at most 0.11 eV (10% of its mean size), but for one case whose new search missed the lowest heap, by 2.0 eV."], "members": [{"member": "Ag", "note": "Its own record lists doubts.", "r²SCAN+rVV10": 0.13, "RPBE": 0.0, "PBEsol": 0.11}, {"member": "Al", "note": "Its own record lists doubts.", "r²SCAN+rVV10": -0.27, "RPBE": -0.1, "PBEsol": -0.24}, {"member": "Au", "note": "Its own record lists doubts.", "r²SCAN+rVV10": -0.09, "RPBE": -0.25, "PBEsol": -0.07}, {"member": "Co", "r²SCAN+rVV10": 1.02, "RPBE": 1.01}, {"member": "Cu", "note": "Its own record lists doubts.", "r²SCAN+rVV10": 0.38, "RPBE": 0.28, "PBEsol": 0.37}, {"member": "Fe", "r²SCAN+rVV10": 1.06, "RPBE": 0.97}, {"member": "Ir", "note": "Its own record lists doubts.", "r²SCAN+rVV10": 1.49, "RPBE": 1.34, "PBEsol": 1.57}, {"member": "Mo", "note": "A reacted structure lies 0.9 eV lower in r²SCAN+rVV10. Its own record lists doubts.", "r²SCAN+rVV10": 1.84, "RPBE": 1.68, "PBEsol": 1.81}, {"member": "Nb", "note": "Its own record lists doubts.", "r²SCAN+rVV10": 1.39, "RPBE": 1.36, "PBEsol": 1.41}, {"member": "Ni", "note": "Its own record lists doubts.", "r²SCAN+rVV10": 0.84, "RPBE": 0.74}, {"member": "Pd", "note": "Its own record lists doubts.", "r²SCAN+rVV10": 0.19, "RPBE": 0.06, "PBEsol": 0.24}, {"member": "Pt", "note": "Its own record lists doubts.", "r²SCAN+rVV10": 0.33, "RPBE": 0.18, "PBEsol": 0.42}, {"member": "Re", "r²SCAN+rVV10": 2.21, "RPBE": 2.02, "PBEsol": 2.19}, {"member": "Rh", "note": "Its own record lists doubts.", "r²SCAN+rVV10": 1.0, "RPBE": 0.89, "PBEsol": 1.12}, {"member": "Ru", "note": "Its own record lists doubts.", "r²SCAN+rVV10": 1.64, "RPBE": 1.55, "PBEsol": 1.8}, {"member": "Ta", "r²SCAN+rVV10": 1.82, "RPBE": 1.68, "PBEsol": 1.75}, {"member": "Ti", "r²SCAN+rVV10": 0.78, "RPBE": 0.93, "PBEsol": 0.88}, {"member": "W", "note": "A reacted structure lies 0.6 eV lower in r²SCAN+rVV10. Its own record lists doubts.", "r²SCAN+rVV10": 2.41, "RPBE": 2.2, "PBEsol": 2.31}, {"member": "Zn", "note": "Its own record lists doubts.", "r²SCAN+rVV10": -0.17, "RPBE": -0.17, "PBEsol": -0.17}], "agreement": {"margin": 0.04, "RPBE against r²SCAN+rVV10": {"on_each_member's_sign": {"agree": 18, "disagree": 0, "too_close_to_tell": 1}, "on_each_pair's_order": {"agree": 161, "disagree": 4, "too_close_to_tell": 6}, "mean_difference": -0.0858, "mean_absolute_difference_as_percent_of_the_mean_size": 11.9, "mean_absolute_difference_in_changes_between_members_as_percent_of_their_mean_size": 11.2}, "PBEsol against r²SCAN+rVV10": {"on_each_member's_sign": {"agree": 16, "disagree": 0}, "on_each_pair's_order": {"agree": 116, "disagree": 2, "too_close_to_tell": 2}, "mean_difference": 0.0263, "mean_absolute_difference_as_percent_of_the_mean_size": 5.7, "mean_absolute_difference_in_changes_between_members_as_percent_of_their_mean_size": 7.8}}}]}